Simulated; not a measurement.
{"property": "how strain changes a point defect's energies", "host": "zinc-blende CdTe", "formula": "CdTe", "defect": "an interstitial H paired with an interstitial H", "symbol": "H_i–H_i", "method": "Plane-wave PAW DFT, in a supercell of 256 sites with one k-point away from Γ, Gaussian smearing of 0.01 eV and no symmetry, at 0 K and without vibrations, dispersion or spin–orbit coupling. Each charge starts from its own lowest site, structure and spin, which a search of many sites, rebonded shapes and random moves had found in r²SCAN and HSE06, without strain and with an older build. HSE06 relaxed the atoms to 0.005 eV/Å without strain, and to 0.01 at each strain of the series. DD-r²SCAN and r²SCAN each moved the atoms again, without strain. Each method has its own lattice and elastic constants, and its cutoff's middle is 510 eV in HSE06, 570 eV in DD-r²SCAN and 570 eV in r²SCAN. DD-r²SCAN is a dielectric-dependent global hybrid on r²SCAN, whose 13.3% of exact exchange is the inverse of r²SCAN's optical permittivity. Each relaxed cell was searched for lower electronic states. A strained one starts from the unstrained structure and magnetic order, so another form may come lower under strain. Dipoles come from the stress less the perfect supercell's, averaged over the defect's own symmetry.", "known_error": "Against measurements, and as a share of their mean size, HSE06 missed the volumes of 12 dopants in Si, Ge, GaAs and diamond by 20% on average, the pressure shifts of 16 levels in Si, Ge, GaAs and InP by 19%, and the traceless dipoles of 6 defects in Si and diamond by 26%, with every clear sign right. Most of those levels' shifts are largely the band's own. No other host was checked, and so no oxide or nitride.", "definitions": "Strain and stress are positive in tension. The conventional cell's a lies along x and its b in the plane of x and y, and tensors are listed as xx, yy, zz, yz, xz and xy. The elastic dipole is minus the formation energy's slope in the strain, with the atoms' chemical potentials fixed. The relaxation volume is that energy's slope in the pressure, where 1 Å³ is 6.24 meV/GPa. It's the crystal's change of volume at a fixed number of sites. An atom's listed neighbours are only its nearest, and may leave out bonds that are over about a tenth longer. Under biaxial strain the crystal is a film on the named plane with a free face, and under uniaxial stress a bar along the named direction with free sides, both by linear elasticity. Slopes are for the printed orientation under each equivalent plane or direction. The series takes at each sign the one that lowers the energy most, as if the defect could turn.", "notes": [], "host_crystal": {"space_group": "F-43m", "a_b_c_Å": {"HSE06": [6.564, 6.564, 6.564], "DD-r²SCAN": [6.542, 6.542, 6.542], "r²SCAN": [6.557, 6.557, 6.557]}, "volume_per_atom_Å3": {"HSE06": 35.35, "DD-r²SCAN": 34.99, "r²SCAN": 35.25}, "bulk_modulus_GPa": {"HSE06": 40, "DD-r²SCAN": 42, "r²SCAN": 40}, "elastic_constants_in_HSE06_GPa": {"C11": 52, "C12": 33, "C44": 20}, "band_gap_eV": {"HSE06": 1.5, "DD-r²SCAN": 1.83, "r²SCAN": 1.17}, "gap_under_pressure_meV_per_GPa": {"HSE06": 86.0, "DD-r²SCAN": 83.1, "r²SCAN": 79.6}}, "states": [{"charge": 0, "net_spin_μB": 0, "structure_in_HSE06": {"point_group_within_0.04_Å": "-42m", "in_words": "One H lies between the sites, with 1 H at 0.75 Å, 2 Cd at 2.70 Å, 1 Te at 2.90 Å and 2 Cd at 3.12 Å. One H lies between the sites, with 1 H at 0.75 Å, 2 Cd at 2.70 Å, 1 Te at 2.90 Å and 2 Cd at 3.12 to 3.13 Å.", "nearest_atoms_Å": ["H 0.00 0.37 0.00", "H 0.00 -0.37 0.00", "Cd -1.68 -1.66 -1.68", "Cd -1.68 1.66 1.68", "Cd 1.68 1.66 -1.68", "Cd 1.68 -1.66 1.68", "Te 0.00 3.28 0.00", "Te 0.00 -3.28 0.00"]}, "Bader_charges_and_volumes_in_HSE06": "H -0.04 e and 6.0 Å³; H -0.04 e and 6.0 Å³; the perfect host's Cd +0.63 e and 24.9 Å³; the perfect host's Te -0.63 e and 45.7 Å³", "elastic_dipole_eV": {"HSE06": [1.5, 1.1, 1.5, 0.0, 0.0, 0.0], "DD-r²SCAN": [1.6, 1.2, 1.6, 0.0, 0.0, 0.0], "r²SCAN": [1.5, 1.2, 1.5, 0.0, 0.0, 0.0]}, "relaxation_volume_Å3": {"HSE06": 5.5, "DD-r²SCAN": 5.6, "r²SCAN": 5.7}, "slopes_of_the_formation_energy": {"meV_per_%_of_biaxial_strain": {"(0 0 1), (1 0 0)": {"HSE06": -7, "DD-r²SCAN": -7, "r²SCAN": -7}, "(0 1 0)": {"HSE06": -16, "DD-r²SCAN": -15, "r²SCAN": -15}}, "meV_per_%_of_strain_under_uniaxial_stress": {"[1 1 0], [1 -1 0], [0 1 1], [0 1 -1]": {"HSE06": -3, "DD-r²SCAN": -3, "r²SCAN": -3}, "[1 0 -1], [1 0 1]": {"HSE06": -8, "DD-r²SCAN": -8, "r²SCAN": -8}}}}], "agreement_of_the_methods": "Each of the defect's volumes and slopes has 3 methods. Of the 2 that aren't close to zero, they agree on every sign, and their range is a median 4% of the largest size.", "series_in_HSE06": {"hydrostatic_pressure": {"volume_change_%": [-1.5, 0.0, 1.5], "pressure_GPa": [0.61, 0.0, -0.57], "band_gap_eV": [1.553, 1.501, 1.45], "charge_0": {"change_in_formation_energy_meV": [21, 0, -20], "mean_distance_from_H_to_its_1_nearest_H_Å": [0.747, 0.747, 0.748]}}, "biaxial_strain_on_(0 0 1)_unless_another_is_named": {"strain_%": [-2.0, -1.0, 0.0, 1.0, 2.0], "stress_GPa": [-0.88, -0.43, 0.0, 0.41, 0.79], "volume_change_per_unit_strain": 0.7, "band_gap_eV": [1.487, 1.497, 1.501, 1.428, 1.357], "charge_0": {"plane": ["(0 0 1)", "(0 0 1)", null, "(0 1 0)", "(0 1 0)"], "change_in_formation_energy_meV": [20, 8, 0, -14, -24], "mean_distance_from_H_to_its_1_nearest_H_Å": [0.748, 0.748, 0.747, 0.748, 0.748]}}, "uniaxial_stress_along_[1 1 0]_unless_another_is_named": {"strain_%": [-1.0, 0.0, 1.0], "stress_GPa": [-0.42, 0.0, 0.41], "volume_change_per_unit_strain": 0.35, "band_gap_eV": [1.472, 1.501, 1.465], "charge_0": {"direction": ["[1 1 0]", null, "[1 0 -1]"], "change_in_formation_energy_meV": [4, 0, -7], "mean_distance_from_H_to_its_1_nearest_H_Å": [0.747, 0.747, 0.748]}}}, "run_times": ["HSE06 relaxation and search for lower states of the perfect supercell, in the DFT code (256 atoms): 231 s on one H200.", "HSE06 relaxation and search for lower states, in the DFT code (258 atoms): 252 s on one H200.", "HSE06 relaxations and searches for lower states under strain of the perfect supercell, in the DFT code, 5 runs (256 atoms): 427 to 849 s each on one H200.", "HSE06 relaxations and searches for lower states under strain, in the DFT code (258 atoms): 1,830 s on one H200.", "DD-r²SCAN relaxation and search for lower states of the perfect supercell, in the DFT code (256 atoms): 334 s on one H200.", "DD-r²SCAN relaxation and search for lower states, in the DFT code (258 atoms): 366 s on one H200.", "r²SCAN relaxation and search for lower states of the perfect supercell, in the DFT code (256 atoms): 602 s on 32 vCPUs (AMD EPYC).", "r²SCAN relaxation and search for lower states, in the DFT code (258 atoms): 767 s on 32 vCPUs (AMD EPYC)."]}